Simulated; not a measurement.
{"formula": "Li3RaSb2", "space_group": "C2/m", "property": "effective masses", "method": {"name": "r²SCAN+rVV10 without spin–orbit coupling or phonons, as the bare bands' conductivity masses, averaged over each edge's carriers at 300 K", "program": "The DFT code and BoltzTraP2 26.3.1", "known_error": "In our tests against HSE06 with spin–orbit coupling, r²SCAN's mean masses were 8% off for the electrons of 12 semiconductors and 13% off for the holes of nine, which were mostly too light."}, "notes": ["A carrier's mass is the harmonic mean over directions.", "The distance to the next band is the least at one k-point, among the states within 0.1 eV of the edge.", "Spin–orbit coupling on its heavy atoms can change the masses markedly.", "Coordinates of k are in the reciprocal axes of the conventional cell.", "The remaining notes are on the crystal's structure and ground state.", "Nearly all the compounds of Ra from which the hull is built are copies of like elements' compounds, so a missing competing phase is likelier than usual."], "caution": "The crystal's structure or ground state is in some doubt; see the notes after the results.", "values": {"electron_mass_mₑ": 0.5, "electron_masses_by_direction_mₑ": {"along c": 0.25, "along b": 0.53, "normal to the bc plane": 48}, "electron_density_of_states_mass_mₑ": 1.5, "effective_density_of_conduction_states_at_300_K_per_cm3": 4.5e+19, "conduction_bottom_at": "zone-boundary point k = (0.5, 0.5, −0.5)", "distance_to_the_next_conduction_band_eV": 1.43, "hole_mass_mₑ": 0.57, "hole_masses_by_direction_mₑ": {"along b": 0.28, "along c": 0.66, "normal to the bc plane": 4.5}, "hole_density_of_states_mass_mₑ": 1.2, "effective_density_of_valence_states_at_300_K_per_cm3": 3.5e+19, "valence_top_at": "near k = (0.53, 0, −0.44)", "distance_to_the_next_valence_band_eV": 0.17}, "structure": {"cell": {"a": 17.16, "b": 4.826, "c": 8.455, "beta": 114.11}, "sites": [["Li", "4i", 0.0242, 0, 0.3513], ["Li", "4i", 0.3143, 0, 0.5448], ["Li", "4i", 0.3968, 0, 0.3148], ["Ra", "4i", 0.1519, 0, 0.0838], ["Sb", "4i", 0.1764, 0, 0.6586], ["Sb", "4i", 0.4798, 0, 0.8181]], "relaxed_in": "r²SCAN+rVV10", "starting_structure": "a guess, made by putting other elements into another crystal's structure, with its cell estimated from like compounds, by learned potentials and a fit to DFT's volumes"}, "ground_state": {"method": "r²SCAN+rVV10", "program": "dft", "energy_above_hull_meV_per_atom": 17, "magnetic_order": "none"}, "notes_on_the_results": {"notes": ["The remaining notes are on the crystal's structure and ground state.", "In r²SCAN+rVV10, a gap as narrow as this crystal's is often half the real one, or less."]}, "run_times": {"this_property": ["r²SCAN+rVV10 single point with band energies, 6 runs (12 atoms, 80 k-points): from 21 s (bands at 58 k-points) to 78 s (bands at 320 k-points) on 16 vCPUs (Intel Xeon), summing to 4.4 min.", "r²SCAN+rVV10 single point with band energies (12 atoms, 80 k-points, bands at 1 k-point): 50 s on 4 vCPUs (Intel Xeon).", "BoltzTraP2, band interpolation and Boltzmann transport (12 atoms, 3 bands, 644 irreducible k-points): 30 s on 4 vCPUs (AMD EPYC).", "Together these used 76 vCPU-minutes."]}}